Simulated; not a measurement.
{"material": "P-6m2 InSe(0001) on R-3m RbTmS₂(0001)", "family": "junctions of semiconductors and insulators", "design": {"substrate": "RbTmS2", "film": "InSe P-6m2", "fit": 1}, "method": "One abrupt interface between two stoichiometric slabs in vacuum, at 0 K, with the film strained to the substrate. Indices are on the axes of each space group's standard setting. Each crystal was relaxed beforehand in r²SCAN+rVV10 in VASP. The learned potential PET-MAD ranked its faces and endings, and with D3 chose the arrangement, and but for magnetic metals and some other magnets set the film's thinning and inner displacements and each slab's far face, which DFT holds as they are. r²SCAN+rVV10 in our DFT code (PAW, 480 eV, dipole correction) relaxed up to 6 Å on each side of the interface, and the same atoms of each slab alone, for up to three pairs of endings. The values are those of the pair with the highest work of separation less the cost of its two cuts, which is the potential's less what the bare slabs gain in DFT. Band edges are those of the unstrained bulk crystals in HSE06, plus any spin–orbit shift from r²SCAN in VASP, lined up by the atoms' potentials in each slab's middle, and followed to the interface along any field there.", "check_against_measurements": {"summary": "The valence offsets were compared with published measurements on 103 pairs, whatever face was measured, and the conduction offsets on 40, many of them derived from measured gaps. They were 0.91 and 0.93 eV off (root mean square). Half of the valence offsets were within 0.38 eV, but 19 missed by over 1 eV, and the worst by 3.9 eV. Sorted afterwards, those with a face that is said to be made neutral by a partly filled plane, or with a warning of a field, did no better than predicting no change, and those with a gap of over 6 eV were about 1.2 eV off. The work and the dipole are unchecked. About a fifth of the library was added after this comparison: most of its magnets, ordered alloys and semimetals, every crystal of over 24 atoms, and those with Pr, Nd or a noble gas.", "properties": {"valence offset": {"bar": "missed, with a mean error in a change of 0.92 eV, against a bar of 0.35 and 1.76 for predicting no change", "least_change_taken_as_resolved": "0.95 eV"}, "conduction offset": {"bar": "missed, with a mean error in a change of 0.70 eV, against a bar of 0.35 and 1.42 for predicting no change", "least_change_taken_as_resolved": "0.95 eV"}}}, "known_limit": "Where our DFT code holds a lanthanide's 4f shell in the core, it uses pslibrary's PAW files with an added f projector. That projector was set by agreement with VASP, so a repeat in VASP isn't wholly independent.", "warnings": ["The 4f electrons of Tm are held in the core, as for a trivalent atom, by pslibrary's PAW files with an added f projector that was set by agreement with VASP.", "Nothing tests how far the two crystals would react in time, or whether this interface could be grown. Other faces, endings or oxygen contents can give very different values."], "caution": "Some of these results are doubtful; see the notes after them.", "substrate": {"formula": "RbTmS2", "space_group": "R-3m", "lattice_lengths_A": [3.982, 3.982, 22.815], "face": "(0001)", "cells_in_the_ending": 2, "outer_planes_before_relaxing": "Rb, S₂ at 2.3 Å", "on_the_relaxed_bare_face": "each element's outermost atom lies at a depth of 0.0 Å for Rb, 2.0 Å for S and 3.5 Å for Tm", "hse06_gap_eV": 3.18, "r2scan_rvv10_gap_without_spin_orbit_coupling_eV": 2.65, "spin_orbit_coupling_included": true, "bare_ionisation_energy_eV": 1.98, "bare_electron_affinity_eV": -1.2}, "film": {"formula": "InSe", "space_group": "P-6m2", "lattice_lengths_A": [4.026, 4.026, 16.891], "face": "(0001)", "cells_in_the_ending": 1, "outer_planes_before_relaxing": "Se, In at 1.3 Å", "on_the_relaxed_bare_face": "each element's outermost atom lies at a depth of 0.0 Å for Se and 1.3 Å for In", "note": "The lattice lengths are the unstrained crystal's, and the bare levels the strained film's.", "hse06_gap_eV": 1.1, "r2scan_rvv10_gap_without_spin_orbit_coupling_eV": 0.79, "spin_orbit_coupling_included": true, "bare_ionisation_energy_eV": 5.64, "bare_electron_affinity_eV": 4.54}, "fit": "2 cells of InSe(0001) on 2 of RbTmS₂(0001), with [1-210] along [11-20], in 27.5 Å² and 56 atoms; the film is strained by −1.1% and −1.1% in the plane and +0.9% along its normal", "values": {"valence_offset_eV": -1.23, "conduction_offset_eV": -3.31, "work_of_separation_J_per_m2": 0.24, "shortest_distance_across_A": 3.72, "interface_dipole_eV": 2.43, "alignment": "a broken gap (type III), with the lower conduction edge in InSe and the higher valence edge in RbTmS₂"}, "standard_errors": {"valence_offset_eV": 0.2, "conduction_offset_eV": 0.2, "interface_dipole_eV": 0.2}, "definitions": {"valence_offset_eV": "The film's valence edge less the substrate's.", "conduction_offset_eV": "The film's conduction edge less the substrate's.", "work_of_separation_J_per_m2": "The energy to part the interface into two relaxed slabs, with the film still strained.", "shortest_distance_across_A": "The shortest distance between an atom of the substrate and one of the film.", "interface_dipole_eV": "How far joining raises the film's levels against the substrate's, from where a common vacuum level puts them.", "standard_errors": "Rough allowances for tied endings, a field in a slab, charge in r²SCAN's bands or a semimetal's gap on the k-mesh. They aren't statistical, and leave out the method's own error."}, "search": ["the learned potential PET-MAD, with D3's dispersion, relaxed 32 placings, and has a work of separation of 0.46 J/m² for this one", "RbTmS₂(0001) is made neutral by a partly filled outer plane, and ends, before relaxing and in 2 cells of its face, in Rb, S₂ at 2.3 Å", "InSe ends, before relaxing and in one cell of its face, in Se, In at 1.3 Å", "the potential has no spin, and was given Y in place of Tm"], "other_endings": [], "bonding": "shortest distance across 3.72 Å (Se–Rb, the film's atom first); contacts within 1.17 times their covalent radii and 0.7 Å of both atoms' shortest: Se–Rb 10.9 per nm² at 3.72–3.78 Å", "structure": {"cell_A": [[-1.991, 3.448, 0.0], [-5.973, -3.448, 0.0], [0.0, 0.0, 71.68]], "symbols": "Rb S S Tm Tm S S Rb Rb S S Tm Tm S S Rb Rb S S Tm Tm S S Rb Se In In Se Se In In Se Se In In Se Se In In Se Se In In Se Se In In Se Se In In Se Se In In Se", "substrate_atoms": 24, "positions_from_the_learned_potential_A": [[-4.0, -0.01, 7.72], [-5.98, -1.15, 9.81], [-2.0, -1.15, 9.79], [-1.98, 1.15, 11.27], [-4.0, -2.31, 11.3], [-3.97, 0.01, 12.8], [-0.01, -0.01, 12.8], [-3.98, 2.3, 15.12], [-5.97, -1.15, 15.12], [-5.97, 1.15, 17.47], [-1.99, 1.15, 17.47], [-1.99, 3.45, 18.92], [-3.98, -0.0, 18.92], [-3.98, 2.3, 20.38], [-5.97, -1.15, 20.38], [-1.99, 1.15, 22.73], [-5.97, 1.15, 22.73], [-4.0, -0.0, 24.98], [-5.96, -3.44, 24.98], [-5.99, -1.16, 26.55], [-1.98, -1.14, 26.51], [-2.0, 1.15, 27.97], [-3.98, -2.29, 27.99], [-3.97, 0.02, 30.15], [-5.88, -3.38, 63.96], [-1.9, -1.08, 62.67], [-1.9, -1.07, 59.88], [-5.88, -3.37, 58.59], [-1.9, 1.23, 55.43], [-5.88, -3.37, 54.14], [-5.88, -3.37, 51.35], [-1.9, 1.23, 50.06], [-5.88, -3.37, 46.91], [-1.9, -1.07, 45.62], [-1.9, -1.07, 42.83], [-5.88, -3.37, 41.54], [-1.9, 1.23, 38.39], [-5.88, -3.37, 37.1], [-5.9, -3.38, 34.3], [-1.89, 1.22, 32.95], [-3.89, 0.07, 63.96], [-5.88, -1.08, 62.67], [-5.88, -1.07, 59.88], [-3.89, 0.08, 58.59], [-3.89, -2.22, 55.43], [-3.89, 0.08, 54.14], [-3.89, 0.08, 51.35], [-3.89, -2.22, 50.06], [-3.89, 0.08, 46.91], [-5.88, -1.07, 45.62], [-5.88, -1.07, 42.83], [-3.89, 0.08, 41.54], [-3.89, -2.22, 38.39], [-3.88, 0.08, 37.12], [-3.86, 0.09, 34.33], [-3.88, -2.22, 33.01]], "relaxed_positions_A": [[-4.0, -0.01, 7.72], [-5.98, -1.15, 9.81], [-2.0, -1.15, 9.79], [-1.98, 1.15, 11.27], [-4.0, -2.31, 11.3], [-3.97, 0.01, 12.8], [-0.01, -0.01, 12.8], [-3.98, 2.3, 15.12], [-5.97, -1.15, 15.12], [-5.97, 1.15, 17.47], [-1.99, 1.15, 17.47], [-1.99, 3.45, 18.92], [-3.98, 0.0, 18.92], [-3.98, 2.3, 20.38], [-5.97, -1.15, 20.38], [-1.99, 1.15, 22.73], [-5.97, 1.15, 22.73], [-3.99, -0.0, 25.06], [-5.97, -3.44, 25.06], [-5.99, -1.16, 26.54], [-1.98, -1.14, 26.52], [-1.99, 1.15, 27.96], [-3.98, -2.3, 27.96], [-3.98, 0.01, 30.06], [-5.88, -3.38, 63.95], [-1.9, -1.08, 62.65], [-1.9, -1.07, 59.86], [-5.88, -3.37, 58.57], [-1.89, 1.23, 55.42], [-5.87, -3.37, 54.13], [-5.88, -3.37, 51.34], [-1.89, 1.23, 50.05], [-5.88, -3.37, 46.89], [-1.89, -1.07, 45.6], [-1.9, -1.07, 42.82], [-5.88, -3.37, 41.52], [-1.89, 1.23, 38.37], [-5.88, -3.37, 37.08], [-5.9, -3.39, 34.29], [-1.9, 1.22, 32.97], [-3.89, 0.07, 63.95], [-5.88, -1.08, 62.65], [-5.88, -1.07, 59.86], [-3.89, 0.08, 58.57], [-3.88, -2.22, 55.42], [-3.88, 0.08, 54.13], [-3.89, 0.08, 51.34], [-3.89, -2.22, 50.05], [-3.88, 0.08, 46.89], [-5.87, -1.07, 45.6], [-5.88, -1.07, 42.82], [-3.89, 0.08, 41.52], [-3.88, -2.22, 38.37], [-3.88, 0.08, 37.1], [-3.86, 0.09, 34.33], [-3.88, -2.22, 33.03]], "largest_force_eV_per_A": 0.017}, "notes_on_the_results": {"warnings": ["Alone, the slab of RbTmS₂ has states deep in its gap, as a face that isn't fully reconstructed does. Its bare levels, the dipole and the work may therefore be far from a real surface's, and so may the line-up where the crystals hardly bond.", "In r²SCAN's narrower gaps the two crystals' bands overlap, so charge that passes between them may make the offsets too small."]}, "run_times": ["structure search with the learned potential PET-MAD and D3 (56 atoms): 82 s on 16 vCPUs (AMD EPYC).", "r²SCAN+rVV10 potentials and edges of a bulk crystal in our DFT code, 2 runs (4 to 8 atoms): 6 to 7 s each on 16 vCPUs (AMD EPYC).", "HSE06 band edges of a bulk crystal in our DFT code (4 atoms): 45 s on 16 vCPUs (AMD EPYC).", "HSE06 band edges of a bulk crystal in our DFT code (8 atoms): 10 s on 16 vCPUs (AMD EPYC).", "r²SCAN+rVV10 relaxation of a slab in our DFT code, 3 runs (24 to 56 atoms): 21 to 154 s each on 16 vCPUs (AMD EPYC).", "r²SCAN+rVV10 single point of a slab in our DFT code, 3 runs (24 to 56 atoms): 15 to 134 s each on 16 vCPUs (AMD EPYC, Intel Xeon)."]}